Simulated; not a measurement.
{"material": "P6₃mc AlN(11-20) on Pbca HfO₂(010)", "family": "junctions of semiconductors and insulators", "design": {"substrate": "HfO2 Pbca", "film": "AlN", "fit": 1}, "method": "One abrupt interface between two stoichiometric slabs in vacuum, at 0 K, with the film strained to the substrate. Indices are on the axes of each space group's standard setting. Each crystal was relaxed beforehand in r²SCAN+rVV10 in VASP. The learned potential PET-MAD ranked its faces and endings, and with D3 chose the arrangement, and but for magnetic metals and some other magnets set the film's thinning and inner displacements and each slab's far face, which DFT holds as they are. r²SCAN+rVV10 in our DFT code (PAW, 480 eV, dipole correction) relaxed up to 6 Å on each side of the interface, and the same atoms of each slab alone, for up to three pairs of endings. The values are those of the pair with the highest work of separation less the cost of its two cuts, which is the potential's less what the bare slabs gain in DFT. Band edges are those of the unstrained bulk crystals in HSE06, plus any spin–orbit shift from r²SCAN in VASP, lined up by the atoms' potentials in each slab's middle, and followed to the interface along any field there.", "check_against_measurements": {"summary": "The valence offsets were compared with published measurements on 103 pairs, whatever face was measured, and the conduction offsets on 40, many of them derived from measured gaps. They were 0.91 and 0.93 eV off (root mean square). Half of the valence offsets were within 0.38 eV, but 19 missed by over 1 eV, and the worst by 3.9 eV. Sorted afterwards, those with a face that is said to be made neutral by a partly filled plane, or with a warning of a field, did no better than predicting no change, and those with a gap of over 6 eV were about 1.2 eV off. The work and the dipole are unchecked. About a fifth of the library was added after this comparison: most of its magnets, ordered alloys and semimetals, every crystal of over 24 atoms, and those with Pr, Nd or a noble gas.", "properties": {"valence offset": {"bar": "missed, with a mean error in a change of 0.92 eV, against a bar of 0.35 and 1.76 for predicting no change", "least_change_taken_as_resolved": "0.95 eV"}, "conduction offset": {"bar": "missed, with a mean error in a change of 0.70 eV, against a bar of 0.35 and 1.42 for predicting no change", "least_change_taken_as_resolved": "0.95 eV"}}}, "warnings": ["Nothing tests how far the two crystals would react in time, or whether this interface could be grown. Other faces, endings or oxygen contents can give very different values."], "substrate": {"formula": "HfO2", "space_group": "Pbca", "lattice_lengths_A": [5.037, 9.968, 5.214], "face": "(010)", "cells_in_the_ending": 1, "outer_planes_before_relaxing": "O₂, Hf₂ at 0.9 Å, O₂ at 1.8 Å, O₂ at 2.3 Å", "on_the_relaxed_bare_face": "each element's outermost atom lies at a depth of 0.0 Å for O and 1.0 Å for Hf", "hse06_gap_eV": 6.01, "r2scan_rvv10_gap_without_spin_orbit_coupling_eV": 4.88, "spin_orbit_coupling_included": true, "bare_ionisation_energy_eV": 8.65, "bare_electron_affinity_eV": 2.64}, "film": {"formula": "AlN", "space_group": "P6_3mc", "lattice_lengths_A": [3.102, 3.102, 4.972], "face": "(11-20)", "cells_in_the_ending": 1, "outer_planes_before_relaxing": "Al₂N₂, Al₂N₂ at 1.6 Å", "on_the_relaxed_bare_face": "each element's outermost atom lies at a depth of 0.0 Å for N and 0.2 Å for Al", "note": "The lattice lengths are the unstrained crystal's, and the bare levels the strained film's.", "hse06_gap_eV": 5.64, "r2scan_rvv10_gap_without_spin_orbit_coupling_eV": 4.88, "spin_orbit_coupling_included": false, "bare_ionisation_energy_eV": 6.8, "bare_electron_affinity_eV": 1.15}, "fit": "1 cell of AlN(11-20) on 1 of HfO₂(010), with [0001] along [100], in 26.3 Å² and 96 atoms; the film is strained by +1.3% and −2.9% in the plane and +0.8% along its normal", "values": {"valence_offset_eV": 0.94, "conduction_offset_eV": 0.58, "work_of_separation_J_per_m2": 4.75, "shortest_distance_across_A": 1.76, "interface_dipole_eV": -0.91, "alignment": "staggered (type II), with the lower conduction edge in HfO₂ and the higher valence edge in AlN"}, "standard_errors": {}, "definitions": {"valence_offset_eV": "The film's valence edge less the substrate's.", "conduction_offset_eV": "The film's conduction edge less the substrate's.", "work_of_separation_J_per_m2": "The energy to part the interface into two relaxed slabs, with the film still strained.", "shortest_distance_across_A": "The shortest distance between an atom of the substrate and one of the film.", "interface_dipole_eV": "How far joining raises the film's levels against the substrate's, from where a common vacuum level puts them."}, "search": ["the learned potential PET-MAD, with D3's dispersion, relaxed 32 placings, and has a work of separation of 4.72 J/m² for this one", "HfO₂ ends, before relaxing and in one cell of its face, in O₂, Hf₂ at 0.9 Å, O₂ at 1.8 Å, O₂ at 2.3 Å", "AlN ends, before relaxing and in one cell of its face, in Al₂N₂, Al₂N₂ at 1.6 Å"], "other_endings": [], "bonding": "shortest distance across 1.76 Å (Al–O, the film's atom first); contacts within 1.17 times their covalent radii and 0.7 Å of both atoms' shortest: Al–O 7.6 per nm² at 1.76 Å, N–Hf 7.6 per nm² at 2.19 Å", "structure": {"cell_A": [[5.037, 0.0, 0.0], [0.0, 5.214, 0.0], [0.0, 0.0, 51.2]], "symbols": "O O Hf Hf O O O O Hf Hf O O O O Hf Hf O O O O Hf Hf O O O O Hf Hf O O O O Hf Hf O O O O Hf Hf O O O O Hf Hf O O Al Al N N Al Al N N Al Al N N Al Al N N Al Al N N Al Al N N Al Al N N Al Al N N Al Al N N Al Al N N Al Al N N Al Al N N", "substrate_atoms": 48, "positions_from_the_learned_potential_A": [[4.57, 4.41, 6.88], [2.06, 3.42, 6.88], [3.69, 2.94, 7.89], [1.17, 4.88, 7.89], [2.49, 1.2, 8.7], [5.0, 1.41, 8.7], [2.56, 3.92, 9.31], [0.04, 3.9, 9.31], [1.27, 2.38, 10.14], [3.79, 0.23, 10.14], [0.63, 0.66, 11.09], [3.15, 1.95, 11.09], [3.17, 4.57, 11.9], [0.65, 3.25, 11.9], [3.81, 2.79, 12.84], [1.29, 5.03, 12.84], [5.02, 1.24, 13.76], [2.51, 1.36, 13.76], [0.01, 3.97, 14.23], [2.53, 3.85, 14.23], [1.23, 2.42, 15.14], [3.75, 0.18, 15.14], [1.86, 0.64, 16.07], [4.37, 1.96, 16.07], [4.37, 4.57, 16.89], [1.86, 3.25, 16.89], [3.75, 2.79, 17.83], [1.23, 5.03, 17.83], [2.53, 1.24, 18.74], [0.01, 1.36, 18.74], [2.51, 3.97, 19.21], [5.02, 3.85, 19.21], [1.29, 2.42, 20.12], [3.81, 0.18, 20.12], [0.65, 0.65, 21.06], [3.17, 1.96, 21.06], [3.17, 4.56, 21.88], [0.65, 3.26, 21.88], [3.8, 2.79, 22.82], [1.29, 5.03, 22.82], [5.04, 1.25, 23.71], [2.52, 1.35, 23.71], [0.0, 4.0, 24.22], [2.52, 3.82, 24.22], [1.21, 2.39, 25.11], [3.73, 0.21, 25.11], [1.75, 0.54, 25.9], [4.27, 2.07, 25.9], [3.53, 0.58, 44.15], [1.01, 2.03, 44.15], [1.77, 0.41, 44.32], [4.28, 2.19, 44.32], [3.64, 3.05, 42.81], [1.12, 4.78, 42.81], [1.74, 3.02, 42.78], [4.25, 4.8, 42.78], [3.63, 0.43, 41.2], [1.11, 2.17, 41.2], [1.72, 0.41, 41.22], [4.24, 2.2, 41.22], [3.63, 3.04, 39.65], [1.11, 4.78, 39.65], [1.73, 3.02, 39.65], [4.25, 4.8, 39.65], [3.63, 0.43, 38.09], [1.11, 2.18, 38.09], [1.73, 0.42, 38.09], [4.24, 2.19, 38.09], [3.63, 3.04, 36.53], [1.11, 4.79, 36.53], [1.73, 3.02, 36.53], [4.24, 4.8, 36.53], [3.63, 0.43, 34.97], [1.11, 2.18, 34.97], [1.73, 0.42, 34.96], [4.24, 2.19, 34.97], [3.63, 3.04, 33.4], [1.11, 4.79, 33.4], [1.73, 3.02, 33.4], [4.24, 4.8, 33.4], [3.63, 0.43, 31.84], [1.11, 2.18, 31.84], [1.73, 0.42, 31.85], [4.25, 2.19, 31.85], [3.63, 3.03, 30.3], [1.11, 4.79, 30.3], [1.73, 3.03, 30.28], [4.24, 4.79, 30.28], [3.63, 0.42, 28.7], [1.11, 2.19, 28.7], [1.73, 0.44, 28.76], [4.25, 2.17, 28.76], [3.61, 3.01, 27.24], [1.1, 4.81, 27.24], [1.73, 3.07, 27.12], [4.25, 4.76, 27.12]], "relaxed_positions_A": [[4.57, 4.41, 6.88], [2.06, 3.42, 6.88], [3.69, 2.94, 7.89], [1.17, 4.88, 7.89], [2.49, 1.2, 8.7], [5.0, 1.41, 8.7], [2.56, 3.92, 9.31], [0.04, 3.9, 9.31], [1.27, 2.38, 10.14], [3.79, 0.23, 10.14], [0.63, 0.66, 11.09], [3.15, 1.95, 11.09], [3.17, 4.57, 11.9], [0.65, 3.25, 11.9], [3.81, 2.79, 12.84], [1.29, 5.03, 12.84], [5.02, 1.24, 13.76], [2.51, 1.36, 13.76], [0.01, 3.97, 14.23], [2.53, 3.85, 14.23], [1.23, 2.42, 15.14], [3.75, 0.18, 15.14], [1.86, 0.64, 16.07], [4.37, 1.96, 16.07], [4.37, 4.57, 16.89], [1.86, 3.25, 16.89], [3.75, 2.79, 17.83], [1.23, 5.03, 17.83], [2.53, 1.24, 18.74], [0.01, 1.36, 18.74], [2.51, 3.97, 19.21], [5.02, 3.85, 19.21], [1.29, 2.42, 20.12], [3.81, 0.18, 20.12], [0.67, 0.64, 21.06], [3.18, 1.96, 21.06], [3.18, 4.57, 21.88], [0.66, 3.25, 21.88], [3.81, 2.79, 22.81], [1.29, 5.03, 22.81], [5.03, 1.25, 23.69], [2.51, 1.36, 23.69], [0.01, 4.0, 24.22], [2.53, 3.82, 24.22], [1.21, 2.4, 25.1], [3.73, 0.21, 25.1], [1.74, 0.54, 25.89], [4.26, 2.07, 25.89], [3.53, 0.58, 44.17], [1.01, 2.03, 44.17], [1.76, 0.41, 44.34], [4.28, 2.19, 44.34], [3.64, 3.05, 42.83], [1.12, 4.77, 42.84], [1.73, 3.02, 42.8], [4.25, 4.8, 42.8], [3.62, 0.43, 41.22], [1.11, 2.17, 41.22], [1.72, 0.41, 41.24], [4.24, 2.2, 41.24], [3.62, 3.04, 39.67], [1.11, 4.78, 39.67], [1.73, 3.02, 39.67], [4.24, 4.8, 39.67], [3.63, 0.43, 38.11], [1.11, 2.18, 38.11], [1.72, 0.42, 38.11], [4.24, 2.19, 38.11], [3.63, 3.04, 36.55], [1.11, 4.79, 36.55], [1.72, 3.02, 36.55], [4.24, 4.8, 36.55], [3.63, 0.43, 34.99], [1.11, 2.18, 34.99], [1.72, 0.42, 34.99], [4.24, 2.19, 34.99], [3.63, 3.04, 33.42], [1.11, 4.79, 33.42], [1.72, 3.02, 33.42], [4.24, 4.8, 33.42], [3.63, 0.43, 31.85], [1.11, 2.18, 31.85], [1.72, 0.42, 31.86], [4.24, 2.19, 31.86], [3.62, 3.03, 30.31], [1.11, 4.79, 30.31], [1.72, 3.03, 30.28], [4.24, 4.79, 30.28], [3.63, 0.41, 28.7], [1.11, 2.19, 28.7], [1.73, 0.43, 28.76], [4.25, 2.17, 28.76], [3.62, 3.01, 27.23], [1.1, 4.81, 27.23], [1.73, 3.07, 27.12], [4.25, 4.76, 27.12]], "largest_force_eV_per_A": 0.024}, "run_times": ["structure search with the learned potential PET-MAD and D3 (96 atoms): 205 s on 16 vCPUs (AMD EPYC).", "r²SCAN+rVV10 potentials and edges of a bulk crystal in our DFT code, 2 runs (4 to 24 atoms): 4 to 12 s each on 16 vCPUs (AMD EPYC, Intel Xeon).", "HSE06 band edges of a bulk crystal in our DFT code (24 atoms): 25 s on 60 vCPUs (AMD EPYC).", "HSE06 band edges of a bulk crystal in our DFT code (4 atoms): 8 s on 16 vCPUs (Intel Xeon).", "r²SCAN+rVV10 relaxation of a slab in our DFT code, 3 runs (48 to 96 atoms): 27 to 109 s each on 16 vCPUs (AMD EPYC).", "r²SCAN+rVV10 single point of a slab in our DFT code, 3 runs (48 to 96 atoms): 11 to 52 s each on 16 vCPUs (AMD EPYC)."]}